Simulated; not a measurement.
{"series": "Adsorption of the compounds MCl3 on bare C54-TiSi₂(001)", "what_changes": "the central atom M", "about": "These values are gathered from the members' own records, and the series may have further members that aren't given here. A pair of members is compared in the methods that have both. The methods disagree on it if two put it in opposite orders, each by more than any stated margin, and it's otherwise too close to tell if one is within that margin. Signs are counted likewise. A percentage is null where the mean size is within the margin. Agreement between methods doesn't show that they're right.", "quantities": [{"quantity": "adsorption energy, in eV", "methods_and_checks": ["Plane-wave PAW DFT, with one adsorbate in a periodic slab's cell. A learned potential proposed the poses, r²SCAN+rVV10 relaxed the best, and the other functionals took its lowest structure, which they relaxed again on metals and left as it was elsewhere, so another form may be lower in them. Each value is for the lowest structure found in which the adsorbate stays whole, counted from the clean slab and the free adsorbate, and is negative for binding. A member that reacted in every start, or in effect in its lowest structure, is missing. Reactions weren't searched for and no barrier was calculated, so a member with no remark on a lower product may be only metastable too. Members can also differ in their cell, as each one's coverage shows, and unlike surfaces in their slab's thickness and in how fully they're ended."], "members": [{"member": "BCl3", "note": "0.6 per nm²; Cl bonded to the surface's Ti at 2.61 Å; counted from a metastable form of the clean slab; its class is unchecked against measurements", "r²SCAN+rVV10": -2.47, "rev-vdW-DF2": -2.38, "optB88-vdW": -2.39}, {"member": "AlCl3", "note": "0.6 per nm²; Cl bonded to the surface's Ti at 2.47 Å, with 2 Si–Si and 2 Si–Ti bonds of the slab opened; counted from a metastable form of the clean slab; counted from the monomer, though its vapour can be largely dimers; the search also met a lower product of a reaction, at -3.14 eV in r²SCAN+rVV10; its class is unchecked against measurements", "r²SCAN+rVV10": -3.02, "rev-vdW-DF2": -2.84, "optB88-vdW": -2.94}, {"member": "PCl3", "note": "0.6 per nm²; P bonded to the surface's Ti at 2.45 Å; counted from a metastable form of the clean slab; the search also met a lower product of a reaction, at -7.56 eV in r²SCAN+rVV10; its class is unchecked against measurements", "r²SCAN+rVV10": -1.36, "rev-vdW-DF2": -1.31, "optB88-vdW": -1.39}, {"member": "GaCl3", "note": "0.6 per nm²; Cl bonded to the surface's Ti at 2.48 Å; counted from a metastable form of the clean slab; counted from the monomer, though its vapour can be largely dimers; the search also met a lower product of a reaction, at -4.20 eV in r²SCAN+rVV10; its class is unchecked against measurements", "r²SCAN+rVV10": -3.31, "rev-vdW-DF2": -3.25}, {"member": "InCl3", "note": "0.6 per nm²; Cl bonded to the surface's Ti at 2.34 Å, with 2 In–Cl bonds much stretched; counted from a metastable form of the clean slab; counted from the monomer, though its vapour can be largely dimers; the search also met a lower product of a reaction, at -5.07 eV in r²SCAN+rVV10; its class is unchecked against measurements; its own record has a doubt", "r²SCAN+rVV10": -3.77}], "agreement": {"margin": 0.05, "all methods": {"on_each_member's_sign": {"agree": 4, "disagree": 0}, "on_each_pair's_order": {"agree": 6, "disagree": 0}}, "rev-vdW-DF2 against r²SCAN+rVV10": {"on_each_member's_sign": {"agree": 4, "disagree": 0}, "on_each_pair's_order": {"agree": 6, "disagree": 0}, "mean_difference": 0.095, "mean_absolute_difference_as_percent_of_the_mean_size": 3.7, "mean_absolute_difference_in_changes_between_members_as_percent_of_their_mean_size": 6.6}, "optB88-vdW against r²SCAN+rVV10": {"on_each_member's_sign": {"agree": 3, "disagree": 0}, "on_each_pair's_order": {"agree": 3, "disagree": 0}, "mean_difference": 0.0433, "mean_absolute_difference_as_percent_of_the_mean_size": 2.8, "mean_absolute_difference_in_changes_between_members_as_percent_of_their_mean_size": 6.6}}}]}